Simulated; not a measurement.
{"formula": "Ti2Mn3Si4", "space_group": "Cmce", "property": "magnetocrystalline anisotropy and orbital moments", "method": {"name": "r²SCAN with spin–orbit coupling, in the projected form, by second variation, summed by tetrahedra, without the spins' canting", "program": "dft", "known_error": "On 20 ferromagnetic metals in our tests, given their measured structures and orders, it had the measured easy direction for 16 and the anisotropy constant within a factor of two for 10, but another order can reverse its sign. r²SCAN has no unique form for spins that can tilt. On 60 random magnets with small cells, in the DFT code but with smearing, older PAW data and coarser k-meshes, the spin–orbit part in its multicollinear form, which we trust less, differed from the projected form's by a median of 21%, and had the other sign for 6."}, "notes": ["The anisotropy field is 2K/M, the magnetic hardness is √(K/μ₀M²), and the bound on the energy product is for a coercivity as large as that field.", "The anisotropy is for 0 K, and includes the dipolar energy. We haven't tested the orbital moments against measurements.", "The remaining notes are on the crystal's structure and ground state.", "r²SCAN can give a metal moments that are too large, or that the real one lacks, and can choose the wrong order."], "values": {"anisotropy_constant_MJ_per_m3": 0.055, "anisotropy_energy_meV_per_magnetic_atom": 0.014, "easy_axis": "a", "hard_axis": "b", "direction_is_clear_of_the_k_point_error": true, "anisotropy_field_T": 0.37, "magnetic_hardness_parameter": 0.71, "bound_on_the_energy_product_kJ_per_m3": 27, "spin_magnetisation_T": 0.37, "orbital_moments_μB": {"spins along a": {"Ti": -0.003, "Mn1": 0.016, "Mn2": 0.021}, "spins along c": {"Ti": -0.001, "Mn1": 0.012, "Mn2": 0.021}}}, "structure": {"cell": {"a": 5.045, "b": 14.377, "c": 6.574}, "sites": [["Ti", "8f", 0, 0.0908, 0.3854], ["Mn", "4a", 0, 0, 0], ["Mn", "8e", 0.25, 0.2638, 0.25], ["Si", "8e", 0.25, 0.4336, 0.25], ["Si", "8f", 0, 0.164, 0.0248]], "relaxed_in": "r²SCAN", "starting_structure": "a guess, made by putting other elements into a known structure and scaling its cell"}, "ground_state": {"method": "r²SCAN", "program": "dft", "energy_above_hull_meV_per_atom": 131, "magnetic_order": "ferrimagnetic"}, "notes_on_the_results": {"notes": ["In the calculated order, spins are parallel out to 3.31 Å, and opposed in all of the Mn1–Mn2 pairs at 3.98 Å and in none of the Mn1–Mn1 pairs at 4.14 Å. An element's sites are numbered as they come in the structure. The real crystal's pattern can be another.", "Spin–orbit coupling is added to the collinear state by second variation. In r²SCAN the spin moments within atomic spheres are Ti −0.06, Mn1 −1.08, Mn2 2.56, Si2 −0.08 μB.", "The easiest direction is a. Spins along c cost 0.0136 meV per magnetic atom more, and along b, the hardest, 0.1371. The barrier between the first two is K = 0.055 MJ/m³, to within about 0.008 from the k-points and how they are summed.", "In meV per magnetic atom, the energy along c less that along a is made of −0.0126 from spin–orbit coupling in second variation with smearing, −0.0012 from removing the smearing and +0.0275 from the dipolar fields between the atoms (without a sample's shape). Half the change in each element's spin–orbit energy is Ti +0.0079, Mn −0.0217, Si +0.0025. That splits what two elements cause together equally between them, and would add up to the first part if second order were exact.", "Orbital moments are means over a site's atoms, projected on orthogonalised (Löwdin) atomic orbitals, in second variation, and positive where parallel to the atom's spin.", "The dipolar part is summed over the spin density of the run without spin–orbit coupling. It leaves out each atom's field on itself, taking an atom to be all the points that lie nearest to it. With touching spheres as the atoms, it would be +0.0274 meV per magnetic atom, in place of +0.0275.", "In its projected form, r²SCAN sees the spin density only along the direction that is being tested, so a tilt of the spins away from that direction has no exchange field. Symmetry lets the spins cant when they lie along some of these directions. The projected form leaves out the energy of that canting, which can exceed the whole anisotropy, and reverse its sign.", "The finest k-mesh has 1,296 points. The directions' energies are summed on it by tetrahedra, which have no smearing but converge more slowly with the k-mesh. The density, the spin and orbital moments and the elements' shares have a Gaussian smearing of 0.1 eV. The PAW data and the cutoff, of 528 eV, are the defaults of the DFT code."]}, "run_times": {"this_property": ["r²SCAN single point (18 atoms, 162 k-points, spin-polarised): 49 s on 8 vCPUs (Intel Xeon).", "NumPy and SciPy, dipolar sum over the spin density: 8 s on 8 vCPUs (Intel Xeon).", "r²SCAN single point with force-theorem magnetic anisotropy, continued from the converged state (18 atoms, 162 k-points, 1,296-point k-mesh for the non-self-consistent bands, spin-polarised): 4.4 min on 8 vCPUs (Intel Xeon).", "Together these used 43 vCPU-minutes."]}}